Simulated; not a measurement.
{"material": "P6₃mc ZnO(10-10) on I-42d CdGeAs₂(100)", "family": "junctions of semiconductors and insulators", "design": {"substrate": "CdGeAs2", "film": "ZnO", "fit": 1}, "method": "One abrupt interface between two stoichiometric slabs in vacuum, at 0 K, with the film strained to the substrate. Indices are on the axes of each space group's standard setting. Each crystal was relaxed beforehand in r²SCAN+rVV10 in VASP. The learned potential PET-MAD ranked its faces and endings, and with D3 chose the arrangement, and but for magnetic metals and some other magnets set the film's thinning and inner displacements and each slab's far face, which DFT holds as they are. r²SCAN+rVV10 in our DFT code (PAW, 480 eV, dipole correction) relaxed up to 6 Å on each side of the interface, and the same atoms of each slab alone, for up to three pairs of endings. The values are those of the pair with the highest work of separation less the cost of its two cuts, which is the potential's less what the bare slabs gain in DFT. Band edges are those of the unstrained bulk crystals in HSE06, plus any spin–orbit shift from r²SCAN in VASP, lined up by the atoms' potentials in each slab's middle, and followed to the interface along any field there.", "check_against_measurements": {"summary": "The valence offsets were compared with published measurements on 103 pairs, whatever face was measured, and the conduction offsets on 40, many of them derived from measured gaps. They were 0.91 and 0.93 eV off (root mean square). Half of the valence offsets were within 0.38 eV, but 19 missed by over 1 eV, and the worst by 3.9 eV. Sorted afterwards, those with a face that is said to be made neutral by a partly filled plane, or with a warning of a field, did no better than predicting no change, and those with a gap of over 6 eV were about 1.2 eV off. The work and the dipole are unchecked. About a fifth of the library was added after this comparison: most of its magnets, ordered alloys and semimetals, every crystal of over 24 atoms, and those with Pr, Nd or a noble gas.", "properties": {"valence offset": {"bar": "missed, with a mean error in a change of 0.92 eV, against a bar of 0.35 and 1.76 for predicting no change", "least_change_taken_as_resolved": "0.95 eV"}, "conduction offset": {"bar": "missed, with a mean error in a change of 0.70 eV, against a bar of 0.35 and 1.42 for predicting no change", "least_change_taken_as_resolved": "0.95 eV"}}}, "warnings": ["Nothing tests how far the two crystals would react in time, or whether this interface could be grown. Other faces, endings or oxygen contents can give very different values."], "caution": "Some of these results are doubtful; see the notes after them.", "substrate": {"formula": "CdGeAs2", "space_group": "I-42d", "lattice_lengths_A": [5.96, 5.96, 11.266], "face": "(100)", "cells_in_the_ending": 1, "outer_planes_before_relaxing": "CdGe, As₃ at 1.4 Å, As at 1.7 Å, Cd₂Ge₂ at 3.0 Å (the cut goes through a plane of Cd₂Ge₂, and leaves it partly filled, with CdGe)", "on_the_relaxed_bare_face": "each element's outermost atom lies at a depth of 0.0 Å for Ge, 1.2 Å for Cd and 1.5 Å for As", "hse06_gap_eV": 0.45, "r2scan_rvv10_gap_without_spin_orbit_coupling_eV": 0.15, "spin_orbit_coupling_included": true, "bare_ionisation_energy_eV": 4.57, "bare_electron_affinity_eV": 4.12}, "film": {"formula": "ZnO", "space_group": "P6_3mc", "lattice_lengths_A": [3.232, 3.232, 5.202], "face": "(10-10)", "cells_in_the_ending": 1, "outer_planes_before_relaxing": "ZnO, ZnO at 0.9 Å, ZnO at 2.8 Å", "on_the_relaxed_bare_face": "each element's outermost atom lies at a depth of 0.0 Å for O and 0.3 Å for Zn", "note": "The lattice lengths are the unstrained crystal's, and the bare levels the strained film's.", "hse06_gap_eV": 2.52, "r2scan_rvv10_gap_without_spin_orbit_coupling_eV": 1.19, "spin_orbit_coupling_included": true, "bare_ionisation_energy_eV": 7.1, "bare_electron_affinity_eV": 4.58}, "fit": "4 cells of ZnO(10-10) on 1 of CdGeAs₂(100), with [1-21-3] along [010], in 67.1 Å² and 192 atoms; the film is strained by +4.1% and −4.1% in the plane and +0.1% along its normal", "values": {"valence_offset_eV": -2.12, "conduction_offset_eV": -0.06, "work_of_separation_J_per_m2": 1.04, "shortest_distance_across_A": 1.78, "interface_dipole_eV": 0.4, "alignment": "between types I and II, as the two conduction edges are nearly level"}, "standard_errors": {"valence_offset_eV": 0.2, "conduction_offset_eV": 0.2, "interface_dipole_eV": 0.2}, "definitions": {"valence_offset_eV": "The film's valence edge less the substrate's.", "conduction_offset_eV": "The film's conduction edge less the substrate's.", "work_of_separation_J_per_m2": "The energy to part the interface into two relaxed slabs, with the film still strained.", "shortest_distance_across_A": "The shortest distance between an atom of the substrate and one of the film.", "interface_dipole_eV": "How far joining raises the film's levels against the substrate's, from where a common vacuum level puts them.", "standard_errors": "Rough allowances for tied endings, a field in a slab, charge in r²SCAN's bands or a semimetal's gap on the k-mesh. They aren't statistical, and leave out the method's own error."}, "search": ["the learned potential PET-MAD, with D3's dispersion, relaxed 64 placings of 2 pairs of endings, and has a work of separation of 1.06 J/m² for this one", "CdGeAs₂ ends, before relaxing and in one cell of its face, in CdGe, As₃ at 1.4 Å, As at 1.7 Å, Cd₂Ge₂ at 3.0 Å (the cut goes through a plane of Cd₂Ge₂, and leaves it partly filled, with CdGe)", "ZnO ends, before relaxing and in one cell of its face, in ZnO, ZnO at 0.9 Å, ZnO at 2.8 Å"], "other_endings": ["in the same DFT with CdGeAs₂ ending in As₂, Cd₂Ge₂ at 1.5 Å, As₃ at 2.9 Å (the cut goes through a plane of As₄, and leaves it partly filled, with As₂), which ranks 0.11 J/m² behind: valence offset −2.54 eV, conduction offset −0.47 eV, dipole −0.41 eV and work of separation 0.89 J/m², with a bare ionisation energy of 4.97 eV for CdGeAs₂ and O–As nearest across (its joined cell's furthest atom, of Cd, moved 2.00 Å; less sure, for charge in r²SCAN's own bands and a rearranged joined cell)"], "bonding": "shortest distance across 1.78 Å (O–Ge, the film's atom first); contacts within 1.17 times their covalent radii and 0.7 Å of both atoms' shortest: O–Ge 1.5 per nm² at 1.78 Å, O–Cd 1.5 per nm² at 2.37 Å, Zn–As 4.5 per nm² at 2.48–2.65 Å, Zn–Cd 1.5 per nm² at 2.82 Å", "structure": {"cell_A": [[5.96, 0.0, 0.0], [0.0, 11.266, 0.0], [0.0, 0.0, 60.48]], "symbols": "Cd Ge As As As As Cd Cd Ge Ge As As As As Cd Cd Ge Ge As As As As Cd Cd Ge Ge As As As As Cd Cd Ge Ge As As As As Cd Cd Ge Ge As As As As Cd Cd Ge Ge As As As As Cd Cd Ge Ge As As As As Cd Ge Zn O Zn O Zn O Zn O Zn O Zn O Zn O Zn O Zn O Zn O Zn O Zn O Zn O Zn O Zn O Zn O Zn O Zn O Zn O Zn O Zn O Zn O Zn O Zn O Zn O Zn O Zn O Zn O Zn O Zn O Zn O Zn O Zn O Zn O Zn O Zn O Zn O Zn O Zn O Zn O Zn O Zn O Zn O Zn O Zn O Zn O Zn O Zn O Zn O Zn O Zn O Zn O Zn O Zn O Zn O Zn O Zn O Zn O Zn O Zn O Zn O Zn O Zn O Zn O", "substrate_atoms": 64, "positions_from_the_learned_potential_A": [[3.03, 8.52, 8.8], [2.38, 1.93, 7.45], [2.22, 3.55, 9.18], [3.95, 1.73, 9.33], [4.96, 6.93, 9.02], [1.2, 10.2, 9.34], [0.1, 2.87, 10.68], [3.17, 5.8, 10.64], [5.89, 8.48, 10.65], [2.9, 0.02, 10.78], [4.44, 9.88, 12.05], [1.32, 7.05, 12.14], [1.61, 1.42, 12.28], [4.48, 4.24, 12.33], [2.98, 8.45, 13.68], [5.96, 11.27, 13.68], [2.98, 2.82, 13.68], [5.96, 5.63, 13.68], [1.49, 4.22, 15.0], [4.3, 1.41, 15.17], [4.64, 7.04, 15.17], [1.49, 9.86, 15.34], [5.96, 2.82, 16.66], [2.98, 5.63, 16.66], [5.96, 8.45, 16.66], [2.98, 11.27, 16.66], [4.47, 9.86, 17.98], [1.32, 7.04, 18.15], [1.66, 1.41, 18.15], [4.47, 4.22, 18.32], [2.98, 8.45, 19.64], [5.96, 11.27, 19.64], [2.98, 2.82, 19.64], [5.96, 5.63, 19.64], [1.49, 4.22, 20.96], [4.3, 1.41, 21.13], [4.64, 7.04, 21.13], [1.49, 9.86, 21.3], [5.96, 2.82, 22.62], [2.98, 5.63, 22.62], [5.96, 8.45, 22.62], [2.98, 11.27, 22.62], [4.47, 9.86, 23.94], [1.32, 7.04, 24.11], [1.66, 1.41, 24.11], [4.47, 4.22, 24.28], [2.98, 8.45, 25.6], [5.96, 11.27, 25.6], [2.98, 2.82, 25.6], [5.96, 5.63, 25.6], [1.5, 4.25, 26.98], [4.31, 1.4, 27.11], [4.64, 7.03, 27.05], [1.47, 9.86, 27.15], [0.06, 2.75, 28.67], [2.99, 5.74, 28.65], [5.93, 8.51, 28.46], [2.92, 11.2, 28.54], [4.27, 9.62, 29.83], [1.46, 7.49, 30.12], [1.94, 1.45, 30.15], [4.36, 4.21, 30.29], [5.6, 0.33, 30.87], [0.25, 5.55, 30.91], [4.79, 10.2, 52.69], [1.81, 0.72, 53.03], [1.64, 10.28, 52.21], [3.28, 9.18, 52.08], [3.89, 8.86, 50.18], [1.05, 10.59, 50.27], [2.37, 0.43, 49.33], [4.02, 10.6, 49.29], [4.62, 10.28, 47.45], [1.8, 0.73, 47.46], [1.64, 10.28, 46.51], [3.29, 9.18, 46.5], [3.87, 8.87, 44.65], [1.06, 10.59, 44.66], [2.38, 0.42, 43.71], [4.03, 10.59, 43.7], [4.62, 10.28, 41.85], [1.8, 0.73, 41.86], [1.64, 10.28, 40.91], [3.29, 9.18, 40.9], [3.87, 8.87, 39.04], [1.06, 10.59, 39.05], [2.38, 0.42, 38.1], [4.03, 10.59, 38.09], [4.65, 10.26, 36.29], [1.82, 0.73, 36.22], [3.16, 1.82, 35.29], [4.82, 0.74, 35.41], [4.0, 9.05, 33.48], [1.17, 10.49, 33.32], [2.47, 0.46, 32.41], [4.11, 10.74, 32.62], [3.3, 7.38, 52.69], [0.32, 9.17, 53.03], [0.15, 7.46, 52.21], [1.79, 6.36, 52.08], [2.4, 6.05, 50.18], [5.52, 7.77, 50.27], [0.88, 8.88, 49.33], [2.53, 7.78, 49.29], [3.13, 7.46, 47.45], [0.31, 9.18, 47.46], [0.15, 7.47, 46.51], [1.8, 6.37, 46.5], [2.38, 6.06, 44.65], [5.53, 7.78, 44.66], [0.89, 8.87, 43.71], [2.54, 7.77, 43.7], [3.13, 7.46, 41.85], [0.31, 9.18, 41.86], [0.15, 7.47, 40.91], [1.8, 6.37, 40.9], [2.38, 6.06, 39.04], [5.53, 7.78, 39.05], [0.89, 8.87, 38.1], [2.54, 7.77, 38.09], [3.1, 7.45, 36.24], [0.35, 9.19, 36.22], [1.7, 10.27, 35.27], [3.34, 9.18, 35.32], [2.18, 5.89, 33.56], [5.65, 7.84, 33.39], [1.22, 8.67, 32.5], [2.85, 7.59, 32.79], [1.81, 4.56, 52.69], [4.79, 6.35, 53.03], [4.62, 4.64, 52.21], [0.3, 3.55, 52.08], [0.91, 3.23, 50.18], [4.03, 4.96, 50.27], [5.35, 6.06, 49.33], [1.04, 4.96, 49.29], [1.64, 4.65, 47.45], [4.78, 6.37, 47.46], [4.62, 4.65, 46.51], [0.31, 3.55, 46.5], [0.89, 3.24, 44.65], [4.04, 4.96, 44.66], [5.36, 6.06, 43.71], [1.05, 4.96, 43.7], [1.64, 4.65, 41.85], [4.78, 6.37, 41.86], [4.62, 4.65, 40.91], [0.31, 3.55, 40.9], [0.89, 3.24, 39.04], [4.04, 4.96, 39.05], [5.36, 6.06, 38.1], [1.05, 4.96, 38.09], [1.65, 4.59, 36.27], [4.76, 6.37, 36.24], [0.12, 7.47, 35.31], [1.73, 6.34, 35.37], [0.9, 3.13, 33.34], [3.95, 4.93, 33.52], [4.52, 6.51, 32.53], [1.13, 4.84, 32.31], [0.32, 1.75, 52.69], [3.3, 3.54, 53.03], [3.13, 1.83, 52.21], [4.77, 0.73, 52.08], [5.38, 0.41, 50.18], [2.54, 2.14, 50.27], [3.86, 3.25, 49.33], [5.51, 2.15, 49.29], [0.15, 1.83, 47.45], [3.29, 3.55, 47.46], [3.13, 1.83, 46.51], [4.78, 0.73, 46.5], [5.36, 0.42, 44.65], [2.55, 2.14, 44.66], [3.87, 3.24, 43.71], [5.52, 2.14, 43.7], [0.15, 1.83, 41.85], [3.29, 3.55, 41.86], [3.13, 1.83, 40.91], [4.78, 0.73, 40.9], [5.36, 0.42, 39.04], [2.55, 2.14, 39.05], [3.87, 3.24, 38.1], [5.52, 2.14, 38.09], [0.2, 1.87, 36.27], [3.31, 3.54, 36.25], [4.66, 4.64, 35.32], [0.35, 3.54, 35.21], [5.49, 0.37, 33.66], [2.6, 2.16, 33.43], [3.99, 3.2, 32.52], [5.53, 1.99, 32.54]], "relaxed_positions_A": [[3.03, 8.52, 8.8], [2.38, 1.93, 7.45], [2.22, 3.55, 9.18], [3.95, 1.73, 9.33], [4.96, 6.93, 9.02], [1.2, 10.2, 9.34], [0.1, 2.87, 10.68], [3.17, 5.8, 10.64], [5.89, 8.48, 10.65], [2.9, 0.02, 10.78], [4.44, 9.88, 12.05], [1.32, 7.05, 12.14], [1.61, 1.42, 12.28], [4.48, 4.24, 12.33], [2.98, 8.45, 13.68], [5.96, 11.27, 13.68], [2.98, 2.82, 13.68], [5.96, 5.63, 13.68], [1.49, 4.22, 15.0], [4.3, 1.41, 15.17], [4.64, 7.04, 15.17], [1.49, 9.86, 15.34], [5.96, 2.82, 16.66], [2.98, 5.63, 16.66], [5.96, 8.45, 16.66], [2.98, 11.27, 16.66], [4.47, 9.86, 17.98], [1.32, 7.04, 18.15], [1.66, 1.41, 18.15], [4.47, 4.22, 18.32], [2.98, 8.45, 19.64], [5.96, 11.27, 19.64], [2.98, 2.82, 19.64], [5.96, 5.63, 19.64], [1.49, 4.22, 20.96], [4.3, 1.41, 21.13], [4.64, 7.04, 21.13], [1.49, 9.86, 21.3], [5.96, 2.82, 22.62], [2.98, 5.63, 22.62], [5.96, 8.45, 22.62], [2.98, 11.27, 22.62], [4.47, 9.86, 23.94], [1.32, 7.04, 24.11], [1.66, 1.41, 24.11], [4.47, 4.22, 24.28], [2.98, 8.45, 25.6], [5.96, 11.27, 25.6], [2.98, 2.82, 25.6], [5.96, 5.63, 25.6], [1.49, 4.24, 26.98], [4.3, 1.4, 27.12], [4.66, 7.06, 27.04], [1.49, 9.88, 27.16], [0.06, 2.73, 28.67], [3.02, 5.76, 28.59], [5.92, 8.54, 28.47], [2.93, 11.22, 28.56], [4.27, 9.64, 29.85], [1.45, 7.47, 30.11], [1.99, 1.49, 30.17], [4.35, 4.29, 30.35], [5.66, 0.34, 30.83], [0.31, 5.51, 30.9], [4.81, 10.16, 52.7], [1.82, 0.69, 53.04], [1.66, 10.24, 52.22], [3.29, 9.15, 52.09], [3.9, 8.83, 50.19], [1.06, 10.56, 50.28], [2.38, 0.4, 49.34], [4.03, 10.56, 49.3], [4.63, 10.25, 47.46], [1.81, 0.7, 47.47], [1.65, 10.25, 46.52], [3.3, 9.15, 46.51], [3.88, 8.84, 44.66], [1.07, 10.56, 44.67], [2.4, 0.39, 43.72], [4.05, 10.56, 43.71], [4.63, 10.25, 41.86], [1.81, 0.7, 41.87], [1.65, 10.25, 40.92], [3.3, 9.15, 40.91], [3.88, 8.84, 39.05], [1.07, 10.56, 39.06], [2.4, 0.39, 38.11], [4.05, 10.56, 38.1], [4.66, 10.24, 36.29], [1.83, 0.69, 36.23], [3.17, 1.79, 35.29], [4.82, 0.72, 35.42], [4.0, 9.0, 33.47], [1.15, 10.44, 33.33], [2.45, 0.42, 32.41], [4.07, 10.7, 32.66], [3.32, 7.35, 52.7], [0.33, 9.14, 53.04], [0.17, 7.43, 52.22], [1.8, 6.33, 52.09], [2.41, 6.02, 50.19], [5.53, 7.74, 50.28], [0.89, 8.85, 49.34], [2.54, 7.75, 49.3], [3.14, 7.43, 47.46], [0.32, 9.15, 47.47], [0.16, 7.43, 46.52], [1.81, 6.33, 46.51], [2.39, 6.02, 44.66], [5.54, 7.74, 44.67], [0.91, 8.84, 43.72], [2.56, 7.74, 43.71], [3.14, 7.43, 41.86], [0.32, 9.15, 41.87], [0.16, 7.43, 40.92], [1.81, 6.33, 40.91], [2.39, 6.02, 39.05], [5.54, 7.74, 39.06], [0.91, 8.84, 38.11], [2.56, 7.74, 38.1], [3.1, 7.43, 36.24], [0.36, 9.16, 36.24], [1.7, 10.24, 35.26], [3.34, 9.15, 35.34], [2.16, 5.87, 33.59], [5.64, 7.78, 33.39], [1.21, 8.63, 32.49], [2.84, 7.55, 32.79], [1.82, 4.53, 52.7], [4.8, 6.32, 53.04], [4.64, 4.61, 52.22], [0.31, 3.52, 52.09], [0.92, 3.2, 50.19], [4.04, 4.92, 50.28], [5.36, 6.03, 49.34], [1.05, 4.93, 49.3], [1.65, 4.61, 47.46], [4.79, 6.34, 47.47], [4.63, 4.62, 46.52], [0.32, 3.52, 46.51], [0.9, 3.21, 44.66], [4.05, 4.93, 44.67], [5.38, 6.02, 43.72], [1.07, 4.93, 43.71], [1.65, 4.61, 41.86], [4.79, 6.34, 41.87], [4.63, 4.62, 40.92], [0.32, 3.52, 40.91], [0.9, 3.21, 39.05], [4.05, 4.93, 39.06], [5.38, 6.02, 38.11], [1.07, 4.93, 38.1], [1.66, 4.56, 36.28], [4.76, 6.34, 36.26], [0.1, 7.45, 35.31], [1.72, 6.32, 35.4], [0.89, 3.09, 33.34], [3.92, 4.89, 33.55], [4.5, 6.45, 32.54], [1.11, 4.83, 32.33], [0.34, 1.72, 52.7], [3.31, 3.5, 53.04], [3.15, 1.79, 52.22], [4.78, 0.7, 52.09], [5.39, 0.38, 50.19], [2.55, 2.11, 50.28], [3.87, 3.21, 49.34], [5.52, 2.11, 49.3], [0.16, 1.8, 47.46], [3.3, 3.52, 47.47], [3.14, 1.8, 46.52], [4.79, 0.7, 46.51], [5.37, 0.39, 44.66], [2.56, 2.11, 44.67], [3.89, 3.21, 43.72], [5.54, 2.11, 43.71], [0.16, 1.8, 41.86], [3.3, 3.52, 41.87], [3.14, 1.8, 40.92], [4.79, 0.7, 40.91], [5.37, 0.39, 39.05], [2.56, 2.11, 39.06], [3.89, 3.21, 38.11], [5.54, 2.11, 38.1], [0.22, 1.84, 36.27], [3.32, 3.5, 36.27], [4.66, 4.6, 35.33], [0.35, 3.52, 35.23], [5.46, 0.33, 33.64], [2.58, 2.13, 33.45], [3.97, 3.16, 32.53], [5.52, 1.96, 32.55]], "largest_force_eV_per_A": 0.026}, "notes_on_the_results": {"known_limit": "Our DFT code often warns that a k-mesh, which is shifted off Γ, lacks the crystal's symmetry. For 107 bulk crystals with that warning, the HSE06 gaps were within 0.1 eV of VASP's. Its effect on the slabs is untested. ", "warnings": ["CdGeAs₂'s bare levels, and so the dipole, are those of its partly filled plane, and may be far from a real surface's. So may the line-up, where the crystals hardly bond.", "In r²SCAN's narrower gaps the two crystals' bands overlap, so charge that passes between them may make the offsets too small.", "Alone, the slab of CdGeAs₂ has rearranged, moving an atom of Ge by 1.3 Å. Its bare levels are that slab's, and the work is measured against it."]}, "run_times": ["structure search with the learned potential PET-MAD and D3 (192 atoms): 690 s on 16 vCPUs (AMD EPYC).", "r²SCAN+rVV10 potentials and edges of a bulk crystal in our DFT code, 2 runs (4 to 8 atoms): 4 to 8 s each on 16 vCPUs (AMD EPYC).", "HSE06 band edges of a bulk crystal in our DFT code, 2 runs (4 to 8 atoms): 13 to 21 s each on 16 vCPUs (AMD EPYC, Intel Xeon).", "r²SCAN+rVV10 relaxation of a slab in our DFT code, 5 runs (64 to 192 atoms): 76 to 1,085 s each on 16 vCPUs (AMD EPYC).", "r²SCAN+rVV10 single point of a slab in our DFT code, 5 runs (64 to 192 atoms): 43 to 433 s each on 16 vCPUs (AMD EPYC, Intel Xeon)."]}